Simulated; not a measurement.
{"material": "amorphous Al₃₉Ta₃₅Si₂₆ oxide", "family": "silicate, aluminate and oxynitride glasses", "design": {"Al": 39, "Mg": 0, "Sr": 0, "La": 0, "Y": 0, "Sc": 0, "Ta": 35, "Ti": 0, "nitrogen": 0}, "nominal_atomic_percent": {"Al": 13.09, "Ta": 11.74, "Si": 8.72, "O": 66.44}, "method": "One small cell of this glass, which a learned potential quenched from the melt. r²SCAN in the DFT code relaxed the atoms without spin, in a cell whose volume the potential had set, and HSE06 was run on the result. A gap lies between a cell's highest filled and lowest empty levels at Γ, so tail and defect states count. The formation energy is from the elements' crystals and O₂ and N₂ molecules, with no correction. The quench is many orders of magnitude faster than any real melt's, and the glass has no hydrogen or pores, so a deposited film may be denser or lighter. This composition may crystallise or unmix when it is really melted.", "check_against_measurements": "None of these values has been checked against measurements.", "atoms_in_the_cell": {"Al": 10, "O": 54, "Si": 7, "Ta": 10}, "shows_crystalline_order": false, "formation_energy_ev_per_atom": -3.001, "r2scan_gap_ev": 3.473, "hse06_gap_ev": 4.626, "relaxation": {"converged": true, "steps": 7, "energy_change_ev": -0.174, "largest_force_left_ev_per_angstrom": 0.036}, "structure_from_the_learned_potential": {"cubic_cell_side_angstrom": 10.594, "positions_angstrom": {"Al": [[2.582, 6.178, 4.396], [6.651, 0.74, 7.469], [1.68, 5.499, 1.39], [3.264, 1.794, 1.072], [0.197, 5.99, 9.77], [8.381, 7.643, 5.015], [3.61, 4.45, 8.573], [3.479, 1.212, 8.531], [1.224, 3.106, 9.746], [10.592, 9.335, 3.611]], "O": [[0.868, 9.352, 9.895], [7.511, 2.079, 8.227], [9.844, 7.7, 3.961], [7.367, 7.5, 0.653], [2.697, 2.861, 8.779], [7.126, 0.384, 5.82], [6.426, 0.143, 0.671], [0.295, 6.396, 8.124], [7.363, 1.094, 3.199], [8.542, 8.146, 6.616], [4.3, 3.049, 1.531], [1.393, 4.764, 10.29], [0.871, 7.004, 0.534], [8.796, 10.186, 0.643], [5.509, 8.843, 9.896], [7.056, 4.783, 9.576], [6.538, 3.716, 5.067], [6.03, 5.053, 1.525], [2.918, 8.73, 0.696], [8.393, 5.859, 4.839], [1.544, 2.226, 0.722], [3.827, 7.369, 4.199], [7.567, 9.993, 8.351], [1.345, 6.257, 3.1], [1.646, 2.046, 3.251], [10.209, 2.847, 9.193], [7.917, 2.652, 0.344], [1.903, 8.346, 7.609], [4.319, 10.161, 4.659], [9.201, 10.201, 4.235], [8.836, 2.167, 5.102], [8.627, 4.29, 7.299], [8.776, 5.564, 2.189], [10.25, 9.853, 7.695], [4.628, 3.95, 7.226], [1.548, 6.476, 5.745], [8.836, 8.2, 9.28], [3.375, 5.5, 1.679], [2.081, 0.303, 8.095], [1.435, 10.062, 4.394], [0.586, 9.213, 1.978], [6.808, 8.096, 4.456], [3.51, 0.453, 2.212], [10.199, 4.248, 4.659], [4.977, 0.939, 7.766], [9.31, 5.239, 10.258], [0.52, 4.211, 2.122], [4.445, 4.67, 10.033], [3.614, 4.772, 4.622], [9.836, 1.792, 2.054], [2.855, 5.866, 7.95], [3.632, 2.002, 5.118], [3.777, 0.787, 10.292], [5.227, 8.894, 2.153]], "Si": [[8.878, 9.023, 7.871], [1.168, 9.614, 8.307], [0.633, 2.589, 2.114], [1.274, 8.623, 0.674], [1.667, 6.737, 7.327], [8.143, 0.756, 4.641], [4.524, 4.577, 1.026]], "Ta": [[7.455, 9.158, 10.287], [8.393, 3.436, 9.098], [4.666, 3.545, 5.461], [8.082, 1.168, 1.435], [7.6, 5.646, 0.611], [2.801, 0.643, 4.005], [10.084, 5.731, 3.509], [8.444, 3.997, 5.514], [5.111, 8.621, 3.977], [4.52, 9.744, 0.589]]}}, "structure_relaxed_by_dft": {"cubic_cell_side_angstrom": 10.594, "positions_angstrom": {"Al": [[2.585, 6.177, 4.44], [6.642, 0.742, 7.454], [1.702, 5.496, 1.4], [3.294, 1.804, 1.055], [0.202, 5.965, 9.78], [8.382, 7.64, 5.017], [3.59, 4.463, 8.586], [3.478, 1.208, 8.524], [1.213, 3.096, 9.751], [0.029, 9.336, 3.64]], "O": [[0.827, 9.318, 9.877], [7.485, 2.114, 8.196], [9.874, 7.709, 4.005], [7.379, 7.521, 0.636], [2.703, 2.854, 8.809], [7.117, 0.369, 5.801], [6.41, 0.125, 0.704], [0.287, 6.408, 8.144], [7.388, 1.134, 3.198], [8.507, 8.156, 6.615], [4.318, 3.063, 1.533], [1.426, 4.758, 10.288], [0.883, 6.991, 0.547], [8.791, 10.207, 0.583], [5.487, 8.872, 9.874], [7.06, 4.805, 9.608], [6.532, 3.752, 5.122], [6.042, 5.088, 1.511], [2.894, 8.758, 0.653], [8.426, 5.867, 4.835], [1.566, 2.238, 0.732], [3.865, 7.34, 4.294], [7.569, 10.013, 8.363], [1.363, 6.252, 3.122], [1.605, 1.991, 3.258], [10.18, 2.835, 9.235], [7.856, 2.65, 0.336], [1.908, 8.346, 7.603], [4.357, 10.142, 4.556], [9.252, 10.255, 4.233], [8.797, 2.184, 5.17], [8.676, 4.311, 7.307], [8.813, 5.569, 2.195], [10.252, 9.836, 7.664], [4.593, 3.901, 7.227], [1.495, 6.475, 5.746], [8.804, 8.192, 9.264], [3.397, 5.506, 1.702], [2.065, 0.305, 8.118], [1.501, 10.031, 4.413], [0.589, 9.216, 1.984], [6.843, 8.15, 4.417], [3.516, 0.46, 2.196], [10.182, 4.228, 4.621], [4.966, 0.943, 7.731], [9.307, 5.215, 10.25], [0.536, 4.212, 2.127], [4.441, 4.683, 10.034], [3.597, 4.744, 4.657], [9.817, 1.821, 2.003], [2.845, 5.854, 7.924], [3.629, 1.974, 5.145], [3.797, 0.777, 10.288], [5.193, 8.805, 2.115]], "Si": [[8.875, 9.024, 7.863], [1.159, 9.605, 8.295], [0.634, 2.585, 2.111], [1.247, 8.617, 0.664], [1.648, 6.744, 7.336], [8.155, 0.774, 4.642], [4.54, 4.59, 1.023]], "Ta": [[7.438, 9.171, 10.257], [8.38, 3.441, 9.098], [4.66, 3.527, 5.476], [8.061, 1.165, 1.417], [7.621, 5.659, 0.62], [2.824, 0.646, 3.999], [10.102, 5.726, 3.525], [8.428, 4.004, 5.535], [5.127, 8.583, 3.941], [4.502, 9.736, 0.585]]}}, "run_times": ["a learned potential's quench at 7 K/ps in LAMMPS, 4 melts to a run, 4 runs (402 to 403 atoms): 3,153 to 3,649 s each on 4 vCPUs (AMD EPYC).", "a learned potential's quench of 6 small cells in LAMMPS (80 atoms): 243 s on 4 vCPUs (AMD EPYC).", "r²SCAN relaxation, 6 runs (80 to 81 atoms): 42 to 116 s each on 16 vCPUs (AMD EPYC, Intel Xeon).", "r²SCAN single point, 6 runs (80 to 81 atoms): 8 to 12 s each on 16 vCPUs (AMD EPYC).", "HSE06 single point, 6 runs (80 to 81 atoms): 21 to 35 s each on 16 vCPUs (AMD EPYC, Intel Xeon)."]}